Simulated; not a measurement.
{"material": "amorphous Sb₁₆Ge₈Si₅Se₇₁", "family": "chalcogenide glasses", "design": {"Ge": 8, "As": 0, "Sb": 16, "Si": 5, "Ga": 0, "chalcogens": {"Se": 100}}, "nominal_atomic_percent": {"Sb": 16, "Ge": 8, "Si": 5, "Se": 71.0}, "method": "One small cell of this glass. Two learned potentials were used, both NEPs fitted to r²SCAN-D3. The second is the first, fitted further with 1,739 structures of Sb with S, Se or Te. The second quenched this cell from the melt, at the density of its own larger glasses. The first's quench, which is also among the runs, only gave the glass's own record its density. r²SCAN-D3 in the DFT code relaxed the atoms without spin, with the volume held, and HSE06 was run on the result. A gap lies between a cell's highest filled and lowest empty levels at Γ. The gap without tail states leaves about four orbitals per hundred atoms out of each band. The formation energy is from the elements' crystals, with no correction. The quench is many orders of magnitude faster than any real melt's, and the glass has no hydrogen or pores, so a deposited film may be denser or lighter. This composition may crystallise or unmix when it is really melted. The potentials' structures are approximate, which can leave the gaps a little too narrow, and the second's haven't been compared with measurements.", "check_against_measurements": "None of these values has been checked against measurements.", "atoms_in_the_cell": {"Ge": 6, "Sb": 12, "Se": 55, "Si": 4}, "shows_crystalline_order": false, "formation_energy_ev_per_atom": -0.163, "r2scan_gap_ev": null, "r2scan_gap_without_tail_states_ev": 1.703, "hse06_gap_ev": null, "hse06_gap_without_tail_states_ev": 2.226, "relaxation": {"converged": true, "largest_force_left_ev_per_angstrom": 0.05}, "structure_from_the_learned_potential": {"cubic_cell_side_angstrom": 13.472, "positions_angstrom": {"Ge": [[3.606, 0.231, 10.932], [0.894, 5.67, 8.594], [5.726, 8.225, 13.296], [0.681, 0.527, 8.943], [6.079, 9.076, 5.929], [6.378, 2.057, 11.86]], "Sb": [[11.011, 0.803, 8.04], [13.058, 9.056, 2.22], [9.178, 8.922, 2.001], [7.891, 13.232, 10.061], [12.392, 4.258, 6.358], [3.347, 9.009, 11.018], [11.144, 12.071, 3.21], [8.752, 3.495, 2.03], [7.039, 0.994, 4.524], [12.429, 13.286, 12.906], [5.191, 12.421, 7.485], [7.711, 5.22, 8.669]], "Se": [[2.746, 8.402, 4.343], [3.344, 2.606, 2.736], [7.727, 11.899, 6.961], [11.25, 8.428, 0.499], [1.561, 5.615, 1.99], [11.454, 9.655, 4.196], [1.829, 12.259, 11.736], [7.239, 4.222, 12.526], [12.303, 6.135, 4.521], [1.822, 10.586, 4.322], [5.379, 12.062, 10.203], [8.102, 9.551, 7.079], [5.626, 6.717, 5.8], [6.398, 3.099, 5.975], [1.494, 4.23, 6.821], [2.997, 1.375, 4.721], [7.509, 5.463, 3.21], [4.218, 1.645, 12.75], [12.032, 5.805, 8.423], [11.004, 11.688, 8.501], [0.56, 1.798, 13.436], [13.216, 11.789, 1.607], [2.81, 1.578, 9.129], [9.686, 2.786, 4.405], [6.718, 1.875, 2.115], [1.702, 8.128, 12.859], [10.128, 11.505, 10.623], [7.802, 0.315, 12.571], [6.154, 10.04, 3.726], [13.182, 2.558, 3.492], [0.227, 6.647, 11.775], [13.238, 0.699, 6.73], [12.351, 1.538, 10.169], [1.01, 11.721, 9.584], [10.176, 6.077, 11.518], [5.042, 7.109, 11.318], [3.276, 10.554, 1.499], [0.038, 8.838, 7.139], [4.37, 9.991, 7.263], [4.63, 13.175, 4.447], [9.05, 5.834, 6.512], [8.047, 8.404, 13.155], [1.896, 7.83, 8.248], [1.565, 4.978, 10.778], [1.105, 10.818, 6.56], [10.636, 1.098, 0.971], [3.052, 4.749, 3.592], [5.483, 6.475, 8.14], [4.718, 10.438, 13.075], [9.398, 3.87, 11.599], [6.448, 2.03, 9.495], [11.749, 4.693, 1.015], [8.915, 7.21, 9.893], [9.203, 11.498, 1.616], [4.891, 7.094, 1.71]], "Si": [[4.329, 9.004, 2.785], [12.38, 2.505, 1.329], [8.103, 4.325, 5.086], [13.101, 4.779, 2.888]]}}, "structure_relaxed_by_dft": {"cubic_cell_side_angstrom": 13.472, "positions_angstrom": {"Ge": [[3.533, 0.402, 11.086], [1.052, 5.496, 8.743], [5.846, 8.44, 13.114], [0.676, 0.421, 8.965], [5.84, 9.12, 6.168], [6.066, 2.582, 11.957]], "Sb": [[10.938, 0.602, 8.161], [13.209, 9.223, 2.286], [9.264, 8.909, 1.773], [7.538, 0.407, 9.705], [12.63, 4.203, 6.271], [3.265, 9.292, 11.06], [11.056, 12.147, 3.213], [8.598, 3.189, 1.775], [7.438, 0.662, 4.374], [12.754, 13.086, 12.843], [4.78, 12.617, 7.238], [8.024, 4.745, 8.538]], "Se": [[2.872, 8.247, 4.422], [4.27, 3.076, 3.082], [7.377, 12.041, 7.046], [11.446, 8.575, 0.438], [1.771, 5.416, 1.755], [11.433, 9.709, 4.14], [1.938, 12.301, 11.837], [7.001, 4.509, 13.093], [12.76, 6.153, 4.467], [1.954, 10.428, 4.095], [5.309, 12.457, 10.18], [7.684, 9.764, 7.508], [5.779, 6.766, 5.833], [6.717, 2.61, 5.987], [1.711, 4.098, 6.965], [3.131, 1.123, 3.945], [7.558, 5.088, 3.217], [4.146, 1.679, 13.002], [12.166, 5.506, 8.458], [10.663, 11.557, 8.639], [0.652, 1.728, 13.334], [13.359, 11.914, 1.872], [2.638, 1.729, 9.302], [9.823, 2.42, 4.152], [6.733, 1.37, 2.014], [1.729, 8.212, 12.896], [9.301, 12.033, 10.504], [7.87, 1.043, 12.181], [6.256, 9.891, 3.942], [0.005, 2.541, 3.371], [0.317, 6.687, 11.79], [13.162, 0.693, 6.797], [12.306, 1.309, 10.276], [1.041, 11.553, 9.164], [10.047, 6.124, 11.378], [5.107, 7.42, 11.123], [3.143, 10.561, 1.833], [13.148, 8.639, 7.861], [3.973, 10.197, 7.195], [4.863, 12.997, 4.392], [9.31, 5.465, 6.353], [8.138, 8.803, 12.87], [1.87, 7.715, 8.353], [1.594, 4.88, 10.975], [0.151, 10.723, 7.007], [10.841, 0.934, 0.911], [3.051, 4.954, 3.702], [5.599, 5.645, 7.871], [4.654, 10.504, 13.02], [9.104, 4.101, 11.835], [5.616, 3.03, 9.754], [11.787, 4.595, 1.07], [8.656, 7.003, 9.679], [9.19, 11.508, 1.573], [5.134, 7.234, 1.575]], "Si": [[4.408, 8.952, 2.886], [12.493, 2.425, 1.28], [8.338, 3.93, 5.003], [13.324, 4.767, 2.776]]}}, "notes_on_the_results": {"why_null": "Values of r2scan_gap_ev and hse06_gap_ev that aren't known to be sound are left out."}, "run_times": ["the first learned potential's quench at 0.5 K/ps in LAMMPS, 4 melts to a run, 4 runs (400 atoms): 5,887 to 6,100 s each on 4 vCPUs (AMD EPYC).", "the second learned potential's quench at 0.5 K/ps in LAMMPS, 16 melts to a run: 5,983 s on 16 vCPUs (AMD EPYC).", "the second learned potential's quench of small cells in LAMMPS, 6 cells to a run: 122 s on 8 vCPUs (AMD EPYC).", "r²SCAN-D3 relaxation of the atoms in the DFT code, 6 cells to a run: 990 s on 16 vCPUs (Intel Xeon).", "HSE06 single point, 6 cells to a run: 171 s on 16 vCPUs (AMD EPYC).", "r²SCAN-D3 single point, 6 cells to a run: 71 s on 16 vCPUs (AMD EPYC)."]}